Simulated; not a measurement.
{"film": "amorphous InGaZnO₄ of low density (5.53 g/cm³)", "defect": "one added O", "series": "Added O atoms in amorphous InGaZnO₄ of low density (5.53 g/cm³), from site to site", "method": "Plane-wave PAW DFT in our DFT code, at the one k-point (¼, ¼, ¼) and at the film's own fixed lattice. r²SCAN found the structures, with the middle of a smooth cutoff at 330 eV in the searches and then at 540 eV. HSE06, DD-PBE0 and HISS are single points at those structures, at 510 eV. DD-PBE0 has 1/ε∞ = 0.292 of exact exchange, by the film's calculated ε∞, and HISS is a double range-separated hybrid. An even number of electrons was relaxed without spin, and then tested for a lower magnetic state in r²SCAN, but in the hybrids only at a peroxide's saddles with a narrow gap. \"HSE06, relaxed\" is no single point, but has each structure converged again in HSE06. At each charge DFT relaxed starting structures about the site. Where a first round of those gave a form of the wanted sort, with an even number of electrons, a learned potential proposed more. The lowest form of that sort was taken, which needn't be the lowest in the cell. Where hops were searched, it then settled, step by step, into any lower minimum that it reaches with its charge kept, either over less than 0.2 eV or, if that minimum is no hop away, by a way no higher than its lowest hop. The film wasn't annealed about it. At −2 the added O is an oxide ion like the rest, and is taken to be the one that is left over when all O are matched to the perfect film's sites by the least movement. At 0 two O are bonded, as a peroxide. The first starts lay within about 3.5 Å of the chosen O, and were followed wherever they relaxed to. The charge −1, which has one hole within 4.2 Å of the added O, was searched from their forms. A single hole counts as trapped if two atoms have at least 0.45 of its spin in r²SCAN, by Hirshfeld's moments. r²SCAN tends to spread a hole, and to distort the film too little about it. It may find none where a hybrid would, and the hybrids' single points may bind one too weakly. That, or a missed form, would make the correlation energy U too low. So a hole was also relaxed in HSE06 directly, with the metals pushed back from one O near the defect, and the spin set there. It began from r²SCAN's lowest minimum, or from the form with no hole, and r²SCAN's starts may include its result. In \"HSE06, relaxed\", levels and comparisons between sites take the lower of the two forms, unless that hole went over 4.2 Å away. Where it's over 0.1 eV the lower, those comparisons leave out the other methods' values that involve this charge, as a film's means always do. They leave out those values in every method where HSE06's hole didn't stay at the defect, and r²SCAN's lies over 0.2 eV above one that spread or went elsewhere. A hop moves the defect by over 1.5 Å, or changes which anions are bonded to each other. It keeps its charge all the way, and in r²SCAN has a barrier back of at least 0.15 eV. Ways on which the charge leaves for a band weren't aimed at, and don't count. An oxide ion often moves by pushing on the next, so any O within 3 Å of it may make that move. But where the spare's own place moves no more than 1.5 Å, it's called a rearrangement, and isn't ranked among the ion's hops. A peroxide's paths were searched without spin, so a lower one on which its two holes part would be missed. A hop's barrier is r²SCAN's highest saddle over the start, with no zero-point energy or correction for images. Where it has several, those within 0.1 eV of that one were tested too, and some lower ones, as where its prefactor is large. So was every saddle at which a peroxide's bond is over 1.6 Å long, or shared with a third O, as the hybrids raise those. Its rate adds the waiting time over any of them that lengthens the wait by a quarter or more in some method. An untested one may still be the slowest. A rate is along that one way, and counts no time in any minimum but the start. A hop's end may fall further. A single hop may be undone, so these aren't the activation energies of diffusion. Climbing-image nudged elastic bands (NEBs) ran towards the likeliest neighbouring minima. A saddle was sought at each hump, and any that converged was relaxed down both sides, until saddles, or NEBs with no hump, joined the two ends, or a few rounds had run. The lowest hops found are given, with each sort of end in turn. Rates are from harmonic transition-state theory with quantum modes and no thermal expansion, times Skodje and Truhlar's tunnelling factor for a parabolic barrier. A prefactor is one saddle's rate divided by exp(−barrier/kT), so it includes the zero-point energy, which the barrier leaves out. Every method's rate has r²SCAN's prefactor, in which any other mode within 15 cm⁻¹ of zero counts as 15. The modes are the whole cell's, at the lower cutoff. Structures and charges are r²SCAN's. A way that was still unjoined after a few rounds of NEBs was dropped, unless those put it under every joined hop, in which case more were run. In, Ga and Zn count as bonded to O, F or N within 2.65, 2.35 and 2.5 Å, and to Cl within 0.35 more. Two anions are bonded within 2.1 Å, or 2.3 with Cl. A metal's count of O leaves out an added O₂. Its bond to O is broken or made if it passes that length by 0.15 Å on both sides.", "film's_making": "The film is modelled by 8 cubic, periodic and stoichiometric cells of 168 atoms, with no surface and no hydrogen of their own. A learned potential cooled each from a melt, at 10 K/ps from 1,900 to 700 K, in a swollen box that it then released, which left it less dense, with wider voids. r²SCAN relaxed the cells to zero pressure, though a cube keeps a shear stress of about 1 GPa, and aged them: it put a vacancy (neutral, and +2) or a proton at each O, or a hydride beside each metal atom, relaxed, undid that and relaxed again, and kept any form that was over 0.04 eV lower with no O–O or metal–metal bond. A wider search can still find lower ones. A sputtered or ALD film isn't made so, and its structure may differ.", "known_errors": "At 14 sites of seven such defects in two compositions, r²SCAN's search was repeated with about twice the starts and paths. Two, of F and Cl in an O's place, found lower starts and hadn't ended. Of the others' 14 lowest barriers, eight stayed within 0.05 eV, and six fell, by 3 to 23%, so a lower hop is often missed. Converged again in cells four times as large, in r²SCAN at the lower cutoff, 13 barriers moved by 0.06 eV (root mean square; 4% of their mean), and one of them by about 20%. Another, which moves 26 atoms, didn't converge there. At the same structures, 94 r²SCAN barriers, none of them O₂'s, differed in VASP by 0.05 eV (root mean square; 4% of their mean), and the oxide ion's by 9%. Against the RPA at the same structures, 131 barriers of F, Cl, N₂ and the oxide ion differed by 8% in r²SCAN, 4% in HSE06, 5% in DD-PBE0 and 14% in HISS (root mean squares, over their mean of 1.3 eV). But 31 of a peroxide were on average 5% under the RPA's in r²SCAN, and 28% over it in HSE06, 33% in DD-PBE0 and 55% in HISS. These defects' prefactors weren't tested, and nor was the harmonic approximation.", "lab_check": "We know of no measured barrier or rate that is surely this defect's, so these values are unchecked.", "cell": {"atoms": "In24 Ga24 Zn24 O96", "side_Å": 13.19, "film's_density_g/cm³": 5.53}, "site": "cell 8, site 127, an O that was chosen at random, apart from its cell's others", "charges": [{"charge": "−2", "start": {"it_is": "an oxide ion", "its_anions": [{"atom": "O", "its_metals_(and_how_many_O_each_has)": "In at 2.04 Å (5 O), In at 2.16 Å (6 O), In at 2.20 Å (6 O)", "Bader_charge_e": -1.28}]}, "other_charges'_lowest_forms,_with_electrons_at_the_conduction_edge": {"0": {"away_Å": 0.7, "over_this_start,_with_that_move_but_no_barrier_eV": {"r²SCAN": 2.19, "HSE06": 2.58, "DD-PBE0": 3.43, "HISS": 3.21, "HSE06, relaxed": 2.63}}, "−1": {"away_Å": 0.1, "over_this_start,_with_that_move_but_no_barrier_eV": {"r²SCAN": 1.15, "HSE06": 1.51, "DD-PBE0": 1.96, "HISS": 1.89, "HSE06, relaxed": 1.57}}}, "search": "46 relaxations at neighbouring places, 50 NEBs and 52 saddles, some of which may be the same", "hops": [{"hop": "the spare oxide ion moves on", "the_spare's_place_moves,_whichever_O_takes_it,_by_Å": 4.99, "saddles_on_the_way": 3, "film's_change": {"furthest_move": "O by 2.52 Å", "move_over_0.5_Å": "11 O, 3 Zn, 1 Ga and 3 In", "bonds_broken": "5 In–O, 3 Ga–O and 3 Zn–O", "bonds_made": "5 In–O, 3 Ga–O and 3 Zn–O"}, "saddle": {"its_unstable_mode_moves_most": "O", "moving_O's_metals": "Ga at 1.85 Å (4 O), Ga at 2.02 Å (5 O), In at 2.09 Å (5 O)", "atoms_within_3.5_Å_of_the_moving_O_xyz": "O 0.00 0.00 0.00; Ga -0.40 1.80 -0.18; Ga 0.21 -0.06 -2.01; In 0.88 -1.66 0.92; O -1.12 1.39 -1.87; O 1.87 -0.94 -1.55; O -0.43 -2.94 -0.19; O -0.89 2.55 1.39; O 0.97 2.70 -0.99; O -0.58 -1.56 -2.75; O 2.19 -0.74 2.35; Ga 3.25 0.13 -1.02; O -0.34 -2.19 2.60", "imaginary_wavenumber_cm⁻¹": 100}, "end": {"it_is": "an oxide ion", "its_anions": [{"atom": "O", "its_metals_(and_how_many_O_each_has)": "Ga at 1.87 Å (4 O), Ga at 1.92 Å (4 O), Ga at 2.05 Å (5 O)", "Bader_charge_e": -1.33}]}, "end_over_the_start_eV": {"r²SCAN": 0.71, "HSE06": 0.62, "DD-PBE0": 0.55, "HISS": 0.45, "HSE06, relaxed": 0.62}, "barrier_eV": {"r²SCAN": 0.96, "HSE06": 0.91, "DD-PBE0": 0.85, "HISS": 0.79, "HSE06, relaxed": 0.91}, "barrier's_range_across_methods": {"eV": 0.17, "percent_of_their_mean": 20}, "zero-point_change_eV": 0.04, "rates": {"100 °C": {"prefactor_THz": 0.27, "log10_of_the_rate_per_second": {"r²SCAN": -1.6, "HSE06": -0.9, "DD-PBE0": -0.1, "HISS": 0.8, "HSE06, relaxed": -0.9}, "range_in_decades": 2.4}, "250 °C": {"prefactor_THz": 0.33, "log10_of_the_rate_per_second": {"r²SCAN": 2.3, "HSE06": 2.7, "DD-PBE0": 3.3, "HISS": 3.9, "HSE06, relaxed": 2.8}, "range_in_decades": 1.7}, "400 °C": {"prefactor_THz": 0.36, "log10_of_the_rate_per_second": {"r²SCAN": 4.4, "HSE06": 4.7, "DD-PBE0": 5.2, "HISS": 5.7, "HSE06, relaxed": 4.7}, "range_in_decades": 1.3}}, "notes": ["Much of the cell rearranges on the way, so its barrier and prefactor may depend strongly on the cell's size."]}, {"hop": "the spare oxide ion moves on", "the_spare's_place_moves,_whichever_O_takes_it,_by_Å": 7.08, "saddles_on_the_way": 2, "film's_change": {"furthest_move": "O by 3.21 Å", "move_over_0.5_Å": "5 O, 1 Zn, 1 In and 1 Ga", "bonds_broken": "3 In–O and 2 Ga–O", "bonds_made": "3 In–O and 2 Zn–O"}, "saddle": {"its_unstable_mode_moves_most": "O", "moving_O's_metals": "In at 2.00 Å (5 O), In at 2.02 Å (5 O)", "atoms_within_3.5_Å_of_the_moving_O_xyz": "O 0.00 0.00 0.00; In -0.08 -1.04 -1.71; In -1.03 1.68 0.42; O 0.24 -1.30 2.30; In 2.21 -1.00 1.15; O 1.77 -1.90 -0.77; O 0.44 2.41 1.80; O 1.40 0.01 -2.76; O -0.26 2.89 -1.24; O -2.17 0.99 2.20; O -0.57 -3.11 -0.80; In -0.85 -2.89 1.33; O 2.57 2.14 -0.38; Zn -0.98 -0.13 3.25; O -2.98 1.65 -0.30; Ga 2.25 2.26 1.44", "imaginary_wavenumber_cm⁻¹": 42}, "end": {"it_is": "an oxide ion", "its_anions": [{"atom": "O", "its_metals_(and_how_many_O_each_has)": "Ga at 1.78 Å (4 O), In at 2.24 Å (6 O), In at 2.34 Å (5 O), In at 2.42 Å (6 O)", "Bader_charge_e": -1.3}]}, "end_over_the_start_eV": {"r²SCAN": 0.96, "HSE06": 0.88, "DD-PBE0": 0.83, "HISS": 0.71, "HSE06, relaxed": 0.87}, "barrier_eV": {"r²SCAN": 1.14, "HSE06": 1.08, "DD-PBE0": 1.06, "HISS": 1.02, "HSE06, relaxed": 1.08}, "barrier's_range_across_methods": {"eV": 0.12, "percent_of_their_mean": 11}, "zero-point_change_eV": 0.01, "rates": {"100 °C": {"prefactor_THz": 1.2, "log10_of_the_rate_per_second": {"r²SCAN": -3.3, "HSE06": -2.5, "DD-PBE0": -2.2, "HISS": -1.7, "HSE06, relaxed": -2.5}, "range_in_decades": 1.6}, "250 °C": {"prefactor_THz": 1.3, "log10_of_the_rate_per_second": {"r²SCAN": 1.2, "HSE06": 1.7, "DD-PBE0": 1.9, "HISS": 2.3, "HSE06, relaxed": 1.7}, "range_in_decades": 1.1}, "400 °C": {"prefactor_THz": 1.4, "log10_of_the_rate_per_second": {"r²SCAN": 3.6, "HSE06": 4.0, "DD-PBE0": 4.2, "HISS": 4.5, "HSE06, relaxed": 4.0}, "range_in_decades": 0.9}}}], "barriers_of_the_other_hops_that_were_found,_in_r²SCAN_at_the_lower_cutoff_eV": [1.4, 1.44, 1.64], "notes": ["While its hops were searched, it settled 0.14 eV under the first search's lowest form, in r²SCAN, and they start from there."]}, {"charge": "0", "start": {"it_is": "a peroxide ion", "bonds": ["O–O at 1.529 Å"], "its_anions": [{"atom": "O", "its_metals_(and_how_many_O_each_has)": "In at 2.29 Å (6 O), In at 2.29 Å (6 O)", "Bader_charge_e": -0.66}, {"atom": "O", "its_metals_(and_how_many_O_each_has)": "In at 2.12 Å (4 O), In at 2.22 Å (6 O), In at 2.31 Å (6 O)", "Bader_charge_e": -0.78}]}, "other_charges'_lowest_forms,_with_electrons_at_the_conduction_edge": {"−1": {"away_Å": 0.6, "over_this_start,_with_that_move_but_no_barrier_eV": {"r²SCAN": -1.03, "HSE06": -1.07, "DD-PBE0": -1.47, "HISS": -1.32, "HSE06, relaxed": -1.07}}, "−2": {"away_Å": 0.7, "over_this_start,_with_that_move_but_no_barrier_eV": {"r²SCAN": -2.19, "HSE06": -2.58, "DD-PBE0": -3.43, "HISS": -3.21, "HSE06, relaxed": -2.63}}}, "search": "36 relaxations at neighbouring places, 15 NEBs and 14 saddles, some of which may be the same", "hops": [{"hop": "the O–O bond passes to another pair of O", "saddles_on_the_way": 1, "film's_change": {"furthest_move": "O by 1.08 Å", "move_over_0.5_Å": "3 O and 1 Zn", "bonds_broken": "1 In–O and 1 Zn–O", "bonds_made": "1 In–O"}, "saddle": {"its_unstable_mode_moves_most": "O", "bonds": ["O–O at 1.973 Å", "O–O at 1.998 Å"], "its_anions": [{"atom": "O", "its_metals_(and_how_many_O_each_has)": "Ga at 1.86 Å (4 O), Ga at 1.88 Å (4 O), Zn at 2.38 Å (4 O)", "Bader_charge_e": -1.07}, {"atom": "O", "its_metals_(and_how_many_O_each_has)": "In at 2.19 Å (5 O)", "Bader_charge_e": -0.64}, {"atom": "O", "its_metals_(and_how_many_O_each_has)": "In at 2.07 Å (5 O), In at 2.12 Å (5 O), In at 2.16 Å (6 O)", "Bader_charge_e": -1.02}], "moving_O's_metals": "In at 2.19 Å (5 O)", "atoms_within_3.5_Å_of_the_moving_O_xyz": "O 0.00 0.00 0.00; O 0.31 1.23 -1.51; O -1.05 -0.99 1.38; In -2.18 0.06 -0.06; In -0.48 -1.94 -1.84; In 2.40 -1.30 0.70; O 1.13 -2.58 -0.43; O -1.92 -0.39 -2.09; Ga 1.79 0.39 -2.27; Ga 0.85 2.84 -0.70; O -2.30 1.94 0.72; In -0.18 -0.26 3.11; O 3.00 -0.03 -0.93; O 0.72 2.90 1.10; O 1.18 -1.83 2.35; In -0.43 -3.06 1.21; O 1.20 -1.25 -2.90", "imaginary_wavenumber_cm⁻¹": 352}, "end": {"it_is": "a peroxide ion", "bonds": ["O–O at 1.496 Å"], "its_anions": [{"atom": "O", "its_metals_(and_how_many_O_each_has)": "Ga at 1.91 Å (4 O), Ga at 1.92 Å (4 O)", "Bader_charge_e": -0.78}, {"atom": "O", "its_metals_(and_how_many_O_each_has)": "In at 2.33 Å (5 O), In at 2.65 Å (6 O)", "Bader_charge_e": -0.66}]}, "end_over_the_start_eV": {"r²SCAN": 0.1, "HSE06": 0.05, "DD-PBE0": 0.06, "HISS": 0.05, "HSE06, relaxed": 0.06}, "barrier_eV": {"r²SCAN": 0.81, "HSE06": 1.17, "DD-PBE0": 1.26, "HISS": 1.48, "HSE06, relaxed": 1.17}, "barrier's_range_across_methods": {"eV": 0.67, "percent_of_their_mean": 57}, "zero-point_change_eV": -0.04, "rates": {"100 °C": {"prefactor_THz": 31.0, "log10_of_the_rate_per_second": {"r²SCAN": 2.5, "HSE06": -2.3, "DD-PBE0": -3.6, "HISS": -6.5, "HSE06, relaxed": -2.3}, "range_in_decades": 9.0}, "250 °C": {"prefactor_THz": 25.0, "log10_of_the_rate_per_second": {"r²SCAN": 5.6, "HSE06": 2.2, "DD-PBE0": 1.2, "HISS": -0.8, "HSE06, relaxed": 2.2}, "range_in_decades": 6.4}, "400 °C": {"prefactor_THz": 23.0, "log10_of_the_rate_per_second": {"r²SCAN": 7.3, "HSE06": 4.6, "DD-PBE0": 3.9, "HISS": 2.3, "HSE06, relaxed": 4.6}, "range_in_decades": 5.0}}}], "barriers_of_the_other_hops_that_were_found,_in_r²SCAN_at_the_lower_cutoff_eV": [1.38, 1.38, 1.56, 1.73, 2.16], "notes": ["r²SCAN's search also met a minimum 0.67 eV under the start, with the defect 4.2 Å away and 5 of the atoms moved by over 0.5 Å.", "In r²SCAN, HSE06, DD-PBE0, HISS and relaxed HSE06, another charge's lowest form lies under the top of every hop that was found, so it may sooner change its charge in a film that has free electrons. Doing so in place may take more."]}], "note_on_the_runs": "A run of rough relaxations has up to four, with the time of all and the steps of the longest.", "run_times": ["rough r²SCAN relaxations of a search, in our DFT code, 22 runs (169 atoms): 301 to 1,868 s each on 4 vCPUs (AMD EPYC, AMD EPYC 9755, Intel Xeon).", "rough r²SCAN bands, with their saddles and descents, in our DFT code, 65 runs (169 atoms): 207 to 5,345 s each on 4 vCPUs (AMD EPYC, AMD EPYC 9755, Intel Xeon).", "r²SCAN saddle search and single point, in our DFT code, 3 runs (169 atoms): 373 to 771 s each on 8 vCPUs (AMD EPYC, AMD EPYC 9755).", "single points in HSE06, DD-PBE0, HISS, with the search for lower states, in our DFT code, 6 runs (169 atoms): 40 to 108 s each on one H100.", "HSE06 saddle search and single point, in our DFT code, 3 runs (169 atoms): 33 to 49 s each on one H100.", "r²SCAN relaxation and single point, in our DFT code, 3 runs (169 atoms): 207 to 313 s each on 8 vCPUs (AMD EPYC, AMD EPYC 9755).", "HSE06 relaxation and single point, in our DFT code, 3 runs (169 atoms): 23 to 52 s each on one H100.", "the whole cell's rough r²SCAN force constants, by finite differences, in our DFT code, 5 runs (169 atoms): 180 to 283 s each on one H100."]}